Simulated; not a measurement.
{"material": "Fm-3m Ag(100) on P4₂/mnm SnO₂(110)", "family": "metals on semiconductors and insulators", "design": {"substrate": "SnO2", "film": "Ag", "fit": 1}, "method": "One abrupt interface between two stoichiometric slabs in vacuum, at 0 K, with the film strained to the substrate. Indices are on the axes of each space group's standard setting. Each crystal was relaxed beforehand in r²SCAN+rVV10 in VASP. The learned potential PET-MAD ranked its faces and endings, and with D3 chose the arrangement, and but for magnetic metals and some other magnets set the film's thinning and inner displacements and each slab's far face, which DFT holds as they are. r²SCAN+rVV10 in our DFT code (PAW, 480 eV, dipole correction) relaxed up to 6 Å on each side of the interface, and the same atoms of each slab alone, for up to three pairs of endings. The values are those of the pair with the highest work of separation less the cost of its two cuts, which is the potential's less what the bare slabs gain in DFT. Band edges are those of the unstrained bulk crystals in HSE06, plus any spin–orbit shift from r²SCAN in VASP, lined up by the atoms' potentials in each slab's middle, and followed to the interface along any field there.", "check_against_measurements": {"summary": "The barriers were compared with published measurements on 249 pairs, whatever face was measured and with a pair's two barriers related by its measured gap, and were 0.45 eV off for electrons and 0.53 for holes (root mean square), with the largest misses on wide gaps. Their differences between two substrates under one metal beat predicting none, though for electrons only narrowly without the gaps of over 5 eV, but those between two metals on one substrate didn't: they were 0.44 eV off against 0.38, though 70% of those measured at 0.2 eV or more had the right sign. The works were compared with those of 62 pairs, mostly from liquid drops on ceramics or glass and then raised by 28% (the median by which the solid metals' calculated surface energies exceed their liquids' measured surface tensions), and were 0.76 J/m² too high on average, most of all on nitrides, SiC and diamond, and their differences were worse than predicting none (1.04 against 0.54 J/m²). The dipole is unchecked. Where two metals' barriers were calculated to differ by 0.65 eV or more, the measured difference was typically a third of that, so a ranking of metals is the calculation's, and may not hold in real contacts. The 25 electron barriers that were calculated at 0.6 eV or less, with 1.5 eV or more for holes, were 0.5 eV too low on average. About a fifth of the library was added after this comparison: most of its magnets, ordered alloys and semimetals, every crystal of over 24 atoms, and those with Pr, Nd or a noble gas. Eleven electron barriers with those metals, seven of them Cr's, were then 0.77 eV off, or 0.43 without Cr on BN, which was 2.2 eV too low. Three more were stopped unfinished.", "properties": {"electron barrier": {"bar": "missed, with an error in a change of substrate of 0.63 eV, against a bar of 0.40 and 1.31 for predicting no change", "least_change_taken_as_resolved": "0.65 eV"}, "hole barrier": {"bar": "missed, with an error in a change of substrate of 0.80 eV, against a bar of 0.40 and 1.71 for predicting no change", "least_change_taken_as_resolved": "0.8 eV"}}, "failed": {"a barrier's change between two metals on one substrate": "an error of 0.44 eV, against a bar of 0.40 and 0.38 for predicting no change", "work of separation": "an error in a change of 1.04 J/m², against a bar of 0.45 and 0.54 for predicting no change"}}, "known_limit": "Against measurements of liquid metals on crystals with a gap, this method's works of separation did worse than predicting no change. They are those of ideal, clean faces, and can be many times the measured ones, above all on diamond, SiC and nitrides.", "warnings": ["Nothing tests how far the two crystals would react in time, or whether this interface could be grown. Other faces, endings or oxygen contents can give very different values."], "caution": "Some of these results are doubtful; see the notes after them.", "substrate": {"formula": "SnO2", "space_group": "P4_2/mnm", "lattice_lengths_A": [4.752, 4.752, 3.205], "face": "(110)", "cells_in_the_ending": 1, "outer_planes_before_relaxing": "O, Sn₂O₂ at 1.3 Å, O at 2.6 Å", "on_the_relaxed_bare_face": "each element's outermost atom lies at a depth of 0.0 Å for O and 1.2 Å for Sn", "hse06_gap_eV": 2.85, "r2scan_rvv10_gap_without_spin_orbit_coupling_eV": 1.75, "spin_orbit_coupling_included": true, "bare_ionisation_energy_eV": 9.12, "bare_electron_affinity_eV": 6.27}, "film": {"formula": "Ag", "space_group": "Fm-3m", "lattice_lengths_A": [4.083, 4.083, 4.083], "face": "(100)", "cells_in_the_ending": 1, "outer_planes_before_relaxing": "Ag, Ag at 2.0 Å", "note": "The lattice lengths are the unstrained crystal's, and the bare levels the strained film's.", "bare_work_function_eV": 4.31}, "fit": "5 cells of Ag(100) on 2 of SnO₂(110), with [031] along [001], in 43.1 Å² and 102 atoms; the film is strained by +4.1% and −0.7% in the plane and −2.1% along its normal", "values": {"electron_barrier_eV": -0.23, "hole_barrier_eV": 3.08, "work_of_separation_J_per_m2": 1.3, "shortest_distance_across_A": 2.15, "interface_dipole_eV": -1.73}, "standard_errors": {"electron_barrier_eV": 0.23, "hole_barrier_eV": 0.23, "interface_dipole_eV": 0.23}, "definitions": {"electron_barrier_eV": "The substrate's conduction edge less the Fermi level.", "hole_barrier_eV": "The Fermi level less the substrate's valence edge.", "work_of_separation_J_per_m2": "The energy to part the interface into two relaxed slabs, with the film still strained.", "shortest_distance_across_A": "The shortest distance between an atom of the substrate and one of the film.", "interface_dipole_eV": "How far joining raises the film's levels against the substrate's, from where a common vacuum level puts them.", "standard_errors": "Rough allowances for tied endings, a field in a slab, charge in r²SCAN's bands or a semimetal's gap on the k-mesh. They aren't statistical, and leave out the method's own error."}, "search": ["the learned potential PET-MAD, with D3's dispersion, relaxed 32 placings, and has a work of separation of 1.28 J/m² for this one", "SnO₂ ends, before relaxing and in one cell of its face, in O, Sn₂O₂ at 1.3 Å, O at 2.6 Å"], "other_endings": [], "bonding": "shortest distance across 2.15 Å (Ag–O, the film's atom first); contacts within 1.17 times their covalent radii and 0.7 Å of both atoms' shortest: Ag–O 7.0 per nm² at 2.15–2.37 Å, Ag–Sn 2.3 per nm² at 2.90 Å", "structure": {"cell_A": [[6.41, 0.0, 0.0], [0.0, 6.72, 0.0], [0.0, 0.0, 44.8]], "symbols": "O Sn Sn O O O O Sn Sn O O O O Sn Sn O O O O Sn Sn O O O O Sn Sn O O O O Sn Sn O O O O Sn Sn O O O O Sn Sn O O O O Sn Sn O O O O Sn Sn O O O O Sn Sn O O O O Sn Sn O O O Ag Ag Ag Ag Ag Ag Ag Ag Ag Ag Ag Ag Ag Ag Ag Ag Ag Ag Ag Ag Ag Ag Ag Ag Ag Ag Ag Ag Ag Ag", "substrate_atoms": 72, "positions_from_the_learned_potential_A": [[6.41, 0.0, 6.85], [6.41, 3.36, 8.29], [1.6, 6.72, 8.02], [1.6, 2.11, 8.03], [1.6, 4.6, 8.02], [0.0, 6.72, 9.47], [6.41, 3.36, 10.28], [6.41, 6.72, 11.51], [1.6, 3.36, 11.6], [1.6, 5.4, 11.56], [1.6, 1.31, 11.56], [0.0, 3.36, 12.86], [0.0, 0.0, 13.61], [0.0, 3.36, 14.91], [1.6, 0.0, 14.91], [1.6, 2.05, 14.91], [1.6, 4.67, 14.91], [0.0, 0.0, 16.22], [0.0, 3.36, 16.97], [0.0, 0.0, 18.27], [1.6, 3.36, 18.27], [1.6, 5.41, 18.27], [1.6, 1.31, 18.27], [0.0, 3.36, 19.58], [0.0, 0.0, 20.33], [0.0, 3.36, 21.62], [1.58, 0.0, 21.6], [1.6, 2.05, 21.64], [1.6, 4.67, 21.66], [0.01, 0.02, 23.03], [0.02, 3.33, 23.68], [6.4, 6.72, 25.15], [1.62, 3.35, 25.0], [1.66, 5.41, 25.08], [1.69, 1.28, 25.21], [6.39, 3.29, 26.22], [3.2, 0.0, 6.85], [3.2, 3.36, 8.29], [4.81, 6.72, 8.02], [4.81, 2.11, 8.03], [4.81, 4.6, 8.02], [3.21, 6.72, 9.47], [3.2, 3.36, 10.28], [3.2, 6.72, 11.51], [4.81, 3.36, 11.6], [4.81, 5.4, 11.56], [4.81, 1.31, 11.56], [3.2, 3.36, 12.86], [3.2, 0.0, 13.61], [3.2, 3.36, 14.91], [4.81, 0.0, 14.91], [4.81, 2.05, 14.91], [4.81, 4.67, 14.91], [3.2, 0.0, 16.22], [3.2, 3.36, 16.97], [3.2, 0.0, 18.27], [4.81, 3.36, 18.27], [4.81, 5.41, 18.27], [4.81, 1.31, 18.27], [3.2, 3.36, 19.58], [3.2, 0.0, 20.33], [3.2, 3.36, 21.6], [4.83, 0.0, 21.62], [4.81, 2.06, 21.66], [4.81, 4.67, 21.68], [3.2, 0.02, 22.87], [3.19, 3.33, 23.67], [3.21, 6.7, 24.83], [4.8, 3.35, 24.95], [4.75, 5.41, 25.0], [4.73, 1.29, 25.08], [3.24, 3.41, 26.34], [1.2, 5.74, 37.95], [1.85, 1.03, 35.99], [1.21, 5.74, 33.98], [1.86, 1.03, 32.0], [1.23, 5.77, 30.01], [1.83, 1.01, 27.95], [2.49, 3.05, 37.95], [3.13, 5.06, 35.99], [2.49, 3.05, 33.98], [3.13, 5.07, 32.01], [2.51, 3.03, 30.02], [3.15, 5.11, 27.95], [5.05, 4.39, 37.95], [5.69, 6.41, 35.99], [5.06, 4.39, 33.98], [5.69, 6.41, 31.99], [5.0, 4.43, 30.02], [5.76, 6.44, 27.92], [6.33, 1.7, 37.95], [0.57, 3.72, 35.99], [6.34, 1.7, 33.98], [0.56, 3.73, 31.98], [6.33, 1.69, 30.0], [0.57, 3.8, 28.23], [3.77, 0.36, 37.95], [4.41, 2.37, 35.99], [3.77, 0.36, 33.98], [4.42, 2.36, 31.99], [3.78, 0.33, 29.94], [4.41, 2.28, 28.04]], "relaxed_positions_A": [[6.41, 0.0, 6.85], [6.41, 3.36, 8.29], [1.6, 6.72, 8.02], [1.6, 2.11, 8.03], [1.6, 4.6, 8.02], [0.0, 6.72, 9.47], [6.41, 3.36, 10.28], [6.41, 6.72, 11.51], [1.6, 3.36, 11.6], [1.6, 5.4, 11.56], [1.6, 1.31, 11.56], [0.0, 3.36, 12.86], [0.0, 0.0, 13.61], [0.0, 3.36, 14.91], [1.6, 0.0, 14.91], [1.6, 2.05, 14.91], [1.6, 4.67, 14.91], [0.0, 0.0, 16.22], [0.0, 3.36, 16.97], [0.0, 0.0, 18.27], [1.6, 3.36, 18.27], [1.6, 5.41, 18.27], [1.6, 1.31, 18.27], [0.0, 3.36, 19.58], [0.0, 0.0, 20.33], [0.0, 3.36, 21.63], [1.59, 0.01, 21.62], [1.6, 2.05, 21.61], [1.6, 4.67, 21.64], [0.01, 0.03, 23.01], [0.02, 3.33, 23.67], [6.41, 6.72, 25.13], [1.63, 3.35, 25.01], [1.65, 5.42, 25.05], [1.68, 1.29, 25.17], [6.41, 3.32, 26.23], [3.2, 0.0, 6.85], [3.2, 3.36, 8.29], [4.81, 6.72, 8.02], [4.81, 2.11, 8.03], [4.81, 4.6, 8.02], [3.21, 6.72, 9.47], [3.2, 3.36, 10.28], [3.2, 6.72, 11.51], [4.81, 3.36, 11.6], [4.81, 5.4, 11.56], [4.81, 1.31, 11.56], [3.2, 3.36, 12.86], [3.2, 0.0, 13.61], [3.2, 3.36, 14.91], [4.81, 0.0, 14.91], [4.81, 2.05, 14.91], [4.81, 4.67, 14.91], [3.2, 0.0, 16.22], [3.2, 3.36, 16.97], [3.2, 0.0, 18.27], [4.81, 3.36, 18.27], [4.81, 5.41, 18.27], [4.81, 1.31, 18.27], [3.2, 3.36, 19.58], [3.2, 0.0, 20.33], [3.2, 3.36, 21.62], [4.83, 0.01, 21.63], [4.81, 2.06, 21.63], [4.81, 4.67, 21.65], [3.2, 0.02, 22.89], [3.2, 3.33, 23.66], [3.21, 6.71, 24.88], [4.81, 3.36, 24.97], [4.77, 5.42, 25.0], [4.75, 1.3, 25.09], [3.24, 3.42, 26.32], [1.19, 5.72, 37.97], [1.83, 1.02, 36.01], [1.2, 5.72, 34.0], [1.84, 1.02, 32.02], [1.21, 5.75, 30.03], [1.82, 0.96, 27.97], [2.47, 3.03, 37.97], [3.11, 5.05, 36.01], [2.48, 3.04, 34.0], [3.11, 5.06, 32.03], [2.5, 3.01, 30.04], [3.15, 5.12, 27.95], [5.04, 4.38, 37.97], [5.68, 6.39, 36.01], [5.04, 4.38, 34.0], [5.68, 6.4, 32.01], [4.99, 4.41, 30.04], [5.73, 6.42, 27.93], [6.32, 1.69, 37.97], [0.55, 3.71, 36.01], [6.32, 1.69, 34.0], [0.55, 3.72, 31.99], [6.32, 1.67, 30.02], [0.56, 3.77, 28.26], [3.75, 0.35, 37.97], [4.4, 2.36, 36.01], [3.76, 0.35, 34.0], [4.41, 2.35, 32.01], [3.76, 0.32, 29.97], [4.38, 2.27, 28.06]], "largest_force_eV_per_A": 0.018}, "notes_on_the_results": {"warnings": ["The Fermi level has reached r²SCAN's own conduction band, whose carriers hold it back, so the barriers are less sure. The edges are read just behind the relaxed atoms.", "A negative barrier's size isn't reliable, since the edges were corrected after the charge had settled, and the k-mesh misses the band's extremum. It means that there is little or no barrier, and that the other is about the gap."]}, "run_times": ["structure search with the learned potential PET-MAD and D3 (102 atoms): 228 s on 16 vCPUs (Intel Xeon).", "r²SCAN+rVV10 potentials and edges of a bulk crystal in our DFT code (6 atoms): 6 s on 16 vCPUs (Intel Xeon).", "HSE06 band edges of a bulk crystal in our DFT code (6 atoms): 5 s on 16 vCPUs (AMD EPYC).", "r²SCAN+rVV10 relaxation of a slab in our DFT code, 3 runs (30 to 102 atoms): 17 to 487 s each on 16 vCPUs (AMD EPYC).", "r²SCAN+rVV10 single point of a slab in our DFT code, 3 runs (30 to 102 atoms): 21 to 255 s each on 16 vCPUs (AMD EPYC)."]}